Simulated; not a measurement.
{"series": "Adsorption of HfCl4 on F-ended (0001) faces of semiconductors", "what_changes": "the compound", "about": "These values are gathered from the members' own records, and the series may have further members that aren't given here. A pair of members is compared in the methods that have both. The methods disagree on it if two put it in opposite orders, each by more than any stated margin, and it's otherwise too close to tell if one is within that margin. Signs are counted likewise. A percentage is null where the mean size is within the margin. Agreement between methods doesn't show that they're right.", "quantities": [{"quantity": "adsorption energy, in eV", "methods_and_checks": ["Plane-wave PAW DFT, with one adsorbate in a periodic slab's cell. A learned potential proposed the poses, r²SCAN+rVV10 relaxed the best, and the other functionals took its lowest structure, which they relaxed again on metals and left as it was elsewhere, so another form may be lower in them. Each value is for the lowest structure found in which the adsorbate stays whole, counted from the clean slab and the free adsorbate, and is negative for binding. A member that reacted in every start, or in effect in its lowest structure, is missing. Reactions weren't searched for and no barrier was calculated, so a member with no remark on a lower product may be only metastable too. Members can also differ in their cell, as each one's coverage shows, and unlike surfaces in their slab's thickness and in how fully they're ended."], "members": [{"member": "AlN(0001), with three F for every four top Al atoms", "note": "1.0 per nm²; Hf bonded to the surface's F at 2.12 Å, with 5 Al–F bonds of the slab opened; its class is unchecked against measurements", "r²SCAN+rVV10": -3.41, "rev-vdW-DF2": -2.8, "RPBE-D3": -2.74, "HSE06-D3": -3.6, "ωB97M-V": -3.35}, {"member": "GaN(0001), with three F for every four top Ga atoms", "note": "1.0 per nm²; Hf bonded to the surface's F at 2.07 Å, with 4 Ga–F bonds of the slab opened; its class is unchecked against measurements", "r²SCAN+rVV10": -3.06, "rev-vdW-DF2": -2.46, "RPBE-D3": -2.28, "HSE06-D3": -3.21, "ωB97M-V": -3.12}, {"member": "fluorinated wurtzite ZnO(0001), with 5.6 bridging F per nm²", "note": "0.9 per nm²; Hf bonded to the surface's F at 2.05 Å, with 4 Zn–F bonds of the slab opened; its class is unchecked against measurements", "r²SCAN+rVV10": -2.99, "rev-vdW-DF2": -2.52, "RPBE-D3": -2.45, "HSE06-D3": -3.15, "ωB97M-V": -3.04}], "agreement": {"margin": 0.05, "all methods": {"on_each_member's_sign": {"agree": 3, "disagree": 0}, "on_each_pair's_order": {"agree": 2, "disagree": 1}}, "rev-vdW-DF2 against r²SCAN+rVV10": {"on_each_member's_sign": {"agree": 3, "disagree": 0}, "on_each_pair's_order": {"agree": 2, "disagree": 1}, "mean_difference": 0.56, "mean_absolute_difference_as_percent_of_the_mean_size": 17.8, "mean_absolute_difference_in_changes_between_members_as_percent_of_their_mean_size": 33.3}, "RPBE-D3 against r²SCAN+rVV10": {"on_each_member's_sign": {"agree": 3, "disagree": 0}, "on_each_pair's_order": {"agree": 2, "disagree": 1}, "mean_difference": 0.663, "mean_absolute_difference_as_percent_of_the_mean_size": 21.0, "mean_absolute_difference_in_changes_between_members_as_percent_of_their_mean_size": 57.1}, "HSE06-D3 against r²SCAN+rVV10": {"on_each_member's_sign": {"agree": 3, "disagree": 0}, "on_each_pair's_order": {"agree": 3, "disagree": 0}, "mean_difference": -0.167, "mean_absolute_difference_as_percent_of_the_mean_size": 5.3, "mean_absolute_difference_in_changes_between_members_as_percent_of_their_mean_size": 9.5}, "ωB97M-V against r²SCAN+rVV10": {"on_each_member's_sign": {"agree": 3, "disagree": 0}, "on_each_pair's_order": {"agree": 3, "disagree": 0}, "mean_difference": -0.0167, "mean_absolute_difference_as_percent_of_the_mean_size": 1.8, "mean_absolute_difference_in_changes_between_members_as_percent_of_their_mean_size": 28.6}}}]}